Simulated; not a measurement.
{"series": "O replaced by 2 X (0.8 per nm², or 1/3 for each (1×1) cell of the unreconstructed face), on bare monoclinic ZrO₂(-111)", "what_changes": "the halogen X", "about": "These values are gathered from the members' own records, and the series may have further members that aren't given here. A pair of members is compared in the methods that have both. The methods disagree on it if two put it in opposite orders, each by more than any stated margin, and it's otherwise too close to tell if one is within that margin. Signs are counted likewise. A percentage is null where the mean size is within the margin. Agreement between methods doesn't show that they're right.", "quantities": [{"quantity": "the mean energy of O(surface) + 2 HX(g) → 2 X(surface) + H₂O(g), in eV", "methods_and_checks": ["r²SCAN+rVV10, on the lowest structures that a search on learned potentials and DFT's relaxations found. A mean or a change counts from the starting surface. RPBE, rev-vdW-DF2 and HSE06 are single points on the r²SCAN+rVV10 structures and lattice, and of those only rev-vdW-DF2 has dispersion. The cell keeps the untreated lattice, so a modified layer can be strained. Energies have no zero-point, thermal or spin–orbit terms, and none is a barrier. These values haven't been checked against measurements."], "members": [{"member": "F", "note": "The added atoms lie on the surface, and break none of its back bonds.", "r²SCAN+rVV10": -2.67, "RPBE": -1.88, "rev-vdW-DF2": -2.36, "HSE06": -2.28}, {"member": "Cl", "note": "The added atoms lie on the surface, and break none of its back bonds.", "r²SCAN+rVV10": -2.45, "RPBE": -1.37, "rev-vdW-DF2": -2.13, "HSE06": -2.06}, {"member": "Br", "note": "The added atoms lie on the surface, and break none of its back bonds.", "r²SCAN+rVV10": -2.54, "RPBE": -1.37, "rev-vdW-DF2": -2.17, "HSE06": -2.12}], "agreement": {"margin": 0.03, "all methods": {"on_each_member's_sign": {"agree": 3, "disagree": 0}, "on_each_pair's_order": {"agree": 2, "disagree": 0, "too_close_to_tell": 1}}, "RPBE against r²SCAN+rVV10": {"on_each_member's_sign": {"agree": 3, "disagree": 0}, "on_each_pair's_order": {"agree": 2, "disagree": 0, "too_close_to_tell": 1}, "mean_difference": 1.01, "mean_absolute_difference_as_percent_of_the_mean_size": 39.7, "mean_absolute_difference_in_changes_between_members_as_percent_of_their_mean_size": 172.7}, "rev-vdW-DF2 against r²SCAN+rVV10": {"on_each_member's_sign": {"agree": 3, "disagree": 0}, "on_each_pair's_order": {"agree": 3, "disagree": 0}, "mean_difference": 0.333, "mean_absolute_difference_as_percent_of_the_mean_size": 13.1, "mean_absolute_difference_in_changes_between_members_as_percent_of_their_mean_size": 27.3}, "HSE06 against r²SCAN+rVV10": {"on_each_member's_sign": {"agree": 3, "disagree": 0}, "on_each_pair's_order": {"agree": 3, "disagree": 0}, "mean_difference": 0.4, "mean_absolute_difference_as_percent_of_the_mean_size": 15.7, "mean_absolute_difference_in_changes_between_members_as_percent_of_their_mean_size": 13.6}}}, {"quantity": "the rise of the vacuum level over the slab's inside, in eV", "methods_and_checks": ["r²SCAN+rVV10, on the lowest structures that a search on learned potentials and DFT's relaxations found. A mean or a change counts from the starting surface. RPBE, rev-vdW-DF2 and HSE06 are single points on the r²SCAN+rVV10 structures and lattice, and of those only rev-vdW-DF2 has dispersion. The cell keeps the untreated lattice, so a modified layer can be strained. Energies have no zero-point, thermal or spin–orbit terms, and none is a barrier. These values haven't been checked against measurements."], "members": [{"member": "F", "r²SCAN+rVV10": 0.07, "RPBE": 0.08, "rev-vdW-DF2": 0.07, "HSE06": 0.07}, {"member": "Cl", "r²SCAN+rVV10": 0.38, "RPBE": 0.4, "rev-vdW-DF2": 0.36, "HSE06": 0.39}, {"member": "Br", "r²SCAN+rVV10": 0.45, "RPBE": 0.46, "rev-vdW-DF2": 0.41, "HSE06": 0.45}], "agreement": {"margin": 0.03, "all methods": {"on_each_member's_sign": {"agree": 3, "disagree": 0}, "on_each_pair's_order": {"agree": 3, "disagree": 0}}, "RPBE against r²SCAN+rVV10": {"on_each_member's_sign": {"agree": 3, "disagree": 0}, "on_each_pair's_order": {"agree": 3, "disagree": 0}, "mean_difference": 0.0133, "mean_absolute_difference_as_percent_of_the_mean_size": 4.4, "mean_absolute_difference_in_changes_between_members_as_percent_of_their_mean_size": 2.6}, "rev-vdW-DF2 against r²SCAN+rVV10": {"on_each_member's_sign": {"agree": 3, "disagree": 0}, "on_each_pair's_order": {"agree": 3, "disagree": 0}, "mean_difference": -0.02, "mean_absolute_difference_as_percent_of_the_mean_size": 6.7, "mean_absolute_difference_in_changes_between_members_as_percent_of_their_mean_size": 10.5}, "HSE06 against r²SCAN+rVV10": {"on_each_member's_sign": {"agree": 3, "disagree": 0}, "on_each_pair's_order": {"agree": 3, "disagree": 0}, "mean_difference": 0.00333, "mean_absolute_difference_as_percent_of_the_mean_size": 1.1, "mean_absolute_difference_in_changes_between_members_as_percent_of_their_mean_size": 2.6}}}]}